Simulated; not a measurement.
{"series": "Fe clusters on bare MgO(100)", "what_changes": "the number of atoms", "about": "These values are gathered from the members' own records, and the series may have further members that aren't given here. A pair of members is compared in the methods that have both. The methods disagree on it if two put it in opposite orders, each by more than any stated margin, and it's otherwise too close to tell if one is within that margin. Signs are counted likewise. A percentage is null where the mean size is within the margin. Agreement between methods doesn't show that they're right.", "quantities": [{"quantity": "heaped less flat, for the whole cluster (positive if flat is lower), in eV", "methods_and_checks": ["Slab DFT in our DFT code, on the lowest flat and heaped clusters that a search with learned potentials and DFT found. Each semilocal method relaxed those, and any hybrid's or VASP's values are single points. A positive binding is a gain. One that breaks or much stretches a bond of the slab counts as reacted, and is used only where no other was found, or where most clusters react. A cluster is heaped if an atom sits on top of others, or stands over 1.2 Å above one and clearly further from the slab, so an upright one counts. Any other is called flat, and can be tilted, puckered or even three-dimensional. Either may be a saddle. This method missed our own marks against measurements. In r²SCAN+rVV10, dimers' binding on metals had a median error of 47% (0.09 eV; always guessing the measured median gives 34%), too strong in 6 of 14, with the right sign in 10 of 11 changes over 0.1 eV. Lone atoms' binding, nearly all on metals, had a median error of 26% (0.53 eV; always guessing the measured median gives 15%), too strong in 21 of 26, with the right sign in 48 of 62 changes over 0.1 eV. Whether the flat cluster of six is the lower gave the observed wetting in 50 of 59 pairs, and wrongly said 'wets' in 9 and 'does not wet' in 0, while guessing that metals alone are wetted gets 50. No nitride, silica or passivated face was among these. The search can miss a form's lowest cluster, and the slab, its mesh or a sheet's cell can be too small. A search of twice the effort from another seed, on 25 random pairs whose surface mostly stays intact, ended over 0.1 eV lower for 8 of 129 structures and as much higher for 1 (by at most 1.2 eV, or 11% of that one's binding against free atoms). It found 6 forms that the first hadn't, and missed 3. With a denser mesh (and a metal one layer thicker) or a wider sheet, the binding per atom of 12 clusters of four against free atoms moved by at most 0.09 eV (2%). Heaped less flat moved by at most 0.11 eV (10% of its mean size), but for one case whose new search missed the lowest heap, by 2.0 eV."], "members": [{"member": "2 atoms", "r²SCAN+rVV10": 0.53, "PBEsol": 0.66, "rev-vdW-DF2": 0.44, "HSE06+D3(BJ)": 0.3}, {"member": "3 atoms", "note": "Its flat form's atoms differ in height by 0.9 Å, so that form isn't a level layer.", "r²SCAN+rVV10": 0.19}, {"member": "4 atoms", "note": "Its own record lists doubts.", "r²SCAN+rVV10": 0.01, "PBEsol": -0.5, "rev-vdW-DF2": -0.52, "HSE06+D3(BJ)": 0.46}, {"member": "5 atoms", "note": "Its flat form's atoms differ in height by 1.2 Å, so that form isn't a level layer. Its own record lists doubts.", "r²SCAN+rVV10": -1.45, "PBEsol": -1.74, "rev-vdW-DF2": -1.57}, {"member": "6 atoms", "note": "Its flat form's atoms differ in height by 1.2 Å, so that form isn't a level layer. Its own record lists doubts.", "r²SCAN+rVV10": -1.49, "PBEsol": -1.89, "rev-vdW-DF2": -1.88, "HSE06+D3(BJ)": -0.66}], "agreement": {"margin": 0.05, "all methods": {"on_each_member's_sign": {"agree": 3, "disagree": 1}, "on_each_pair's_order": {"agree": 4, "disagree": 1, "too_close_to_tell": 1}}, "PBEsol against r²SCAN+rVV10": {"on_each_member's_sign": {"agree": 3, "disagree": 0, "too_close_to_tell": 1}, "on_each_pair's_order": {"agree": 5, "disagree": 0, "too_close_to_tell": 1}, "mean_difference": -0.267, "mean_absolute_difference_as_percent_of_the_mean_size": 38.2, "mean_absolute_difference_in_changes_between_members_as_percent_of_their_mean_size": 27.0}, "rev-vdW-DF2 against r²SCAN+rVV10": {"on_each_member's_sign": {"agree": 3, "disagree": 0, "too_close_to_tell": 1}, "on_each_pair's_order": {"agree": 5, "disagree": 0, "too_close_to_tell": 1}, "mean_difference": -0.283, "mean_absolute_difference_as_percent_of_the_mean_size": 32.5, "mean_absolute_difference_in_changes_between_members_as_percent_of_their_mean_size": 21.1}, "HSE06+D3(BJ) against r²SCAN+rVV10": {"on_each_member's_sign": {"agree": 2, "disagree": 0, "too_close_to_tell": 1}, "on_each_pair's_order": {"agree": 2, "disagree": 1}, "mean_difference": 0.35, "mean_absolute_difference_as_percent_of_the_mean_size": 74.4, "mean_absolute_difference_in_changes_between_members_as_percent_of_their_mean_size": 52.5}}}, {"quantity": "binding of the last atom, against a lone adatom, in eV", "methods_and_checks": ["Slab DFT in our DFT code, on the lowest flat and heaped clusters that a search with learned potentials and DFT found. Each semilocal method relaxed those, and any hybrid's or VASP's values are single points. A positive binding is a gain. One that breaks or much stretches a bond of the slab counts as reacted, and is used only where no other was found, or where most clusters react. A cluster is heaped if an atom sits on top of others, or stands over 1.2 Å above one and clearly further from the slab, so an upright one counts. Any other is called flat, and can be tilted, puckered or even three-dimensional. Either may be a saddle. This method missed our own marks against measurements. In r²SCAN+rVV10, dimers' binding on metals had a median error of 47% (0.09 eV; always guessing the measured median gives 34%), too strong in 6 of 14, with the right sign in 10 of 11 changes over 0.1 eV. Lone atoms' binding, nearly all on metals, had a median error of 26% (0.53 eV; always guessing the measured median gives 15%), too strong in 21 of 26, with the right sign in 48 of 62 changes over 0.1 eV. Whether the flat cluster of six is the lower gave the observed wetting in 50 of 59 pairs, and wrongly said 'wets' in 9 and 'does not wet' in 0, while guessing that metals alone are wetted gets 50. No nitride, silica or passivated face was among these. The search can miss a form's lowest cluster, and the slab, its mesh or a sheet's cell can be too small. A search of twice the effort from another seed, on 25 random pairs whose surface mostly stays intact, ended over 0.1 eV lower for 8 of 129 structures and as much higher for 1 (by at most 1.2 eV, or 11% of that one's binding against free atoms). It found 6 forms that the first hadn't, and missed 3. With a denser mesh (and a metal one layer thicker) or a wider sheet, the binding per atom of 12 clusters of four against free atoms moved by at most 0.09 eV (2%). Heaped less flat moved by at most 0.11 eV (10% of its mean size), but for one case whose new search missed the lowest heap, by 2.0 eV."], "members": [{"member": "2 atoms", "r²SCAN+rVV10": 0.5, "PBEsol": 1.79, "rev-vdW-DF2": 1.44, "HSE06+D3(BJ)": -0.19}, {"member": "3 atoms", "note": "Its flat form's atoms differ in height by 0.9 Å, so that form isn't a level layer.", "r²SCAN+rVV10": 1.11, "PBEsol": 1.97, "rev-vdW-DF2": 1.73}, {"member": "4 atoms", "note": "Its own record lists doubts.", "r²SCAN+rVV10": 1.8, "PBEsol": 2.57, "rev-vdW-DF2": 2.29}, {"member": "5 atoms", "note": "Its flat form's atoms differ in height by 1.2 Å, so that form isn't a level layer. Its own record lists doubts.", "r²SCAN+rVV10": 2.13, "PBEsol": 2.58, "rev-vdW-DF2": 2.2}, {"member": "6 atoms", "note": "Its flat form's atoms differ in height by 1.2 Å, so that form isn't a level layer. Its own record lists doubts.", "r²SCAN+rVV10": 1.72, "PBEsol": 2.58, "rev-vdW-DF2": 2.33}], "agreement": {"margin": 0.05, "all methods": {"on_each_member's_sign": {"agree": 4, "disagree": 1}, "on_each_pair's_order": {"agree": 7, "disagree": 2, "too_close_to_tell": 1}}, "PBEsol against r²SCAN+rVV10": {"on_each_member's_sign": {"agree": 5, "disagree": 0}, "on_each_pair's_order": {"agree": 7, "disagree": 0, "too_close_to_tell": 3}, "mean_difference": 0.846, "mean_absolute_difference_as_percent_of_the_mean_size": 58.3, "mean_absolute_difference_in_changes_between_members_as_percent_of_their_mean_size": 44.8}, "rev-vdW-DF2 against r²SCAN+rVV10": {"on_each_member's_sign": {"agree": 5, "disagree": 0}, "on_each_pair's_order": {"agree": 7, "disagree": 2, "too_close_to_tell": 1}, "mean_difference": 0.546, "mean_absolute_difference_as_percent_of_the_mean_size": 37.6, "mean_absolute_difference_in_changes_between_members_as_percent_of_their_mean_size": 47.3}}}, {"quantity": "energy per atom over the bulk metal, in eV", "methods_and_checks": ["Slab DFT in our DFT code, on the lowest flat and heaped clusters that a search with learned potentials and DFT found. Each semilocal method relaxed those, and any hybrid's or VASP's values are single points. A positive binding is a gain. One that breaks or much stretches a bond of the slab counts as reacted, and is used only where no other was found, or where most clusters react. A cluster is heaped if an atom sits on top of others, or stands over 1.2 Å above one and clearly further from the slab, so an upright one counts. Any other is called flat, and can be tilted, puckered or even three-dimensional. Either may be a saddle. This method missed our own marks against measurements. In r²SCAN+rVV10, dimers' binding on metals had a median error of 47% (0.09 eV; always guessing the measured median gives 34%), too strong in 6 of 14, with the right sign in 10 of 11 changes over 0.1 eV. Lone atoms' binding, nearly all on metals, had a median error of 26% (0.53 eV; always guessing the measured median gives 15%), too strong in 21 of 26, with the right sign in 48 of 62 changes over 0.1 eV. Whether the flat cluster of six is the lower gave the observed wetting in 50 of 59 pairs, and wrongly said 'wets' in 9 and 'does not wet' in 0, while guessing that metals alone are wetted gets 50. No nitride, silica or passivated face was among these. The search can miss a form's lowest cluster, and the slab, its mesh or a sheet's cell can be too small. A search of twice the effort from another seed, on 25 random pairs whose surface mostly stays intact, ended over 0.1 eV lower for 8 of 129 structures and as much higher for 1 (by at most 1.2 eV, or 11% of that one's binding against free atoms). It found 6 forms that the first hadn't, and missed 3. With a denser mesh (and a metal one layer thicker) or a wider sheet, the binding per atom of 12 clusters of four against free atoms moved by at most 0.09 eV (2%). Heaped less flat moved by at most 0.11 eV (10% of its mean size), but for one case whose new search missed the lowest heap, by 2.0 eV."], "members": [{"member": "2 atoms", "r²SCAN+rVV10": 2.93, "PBEsol": 3.09, "rev-vdW-DF2": 2.87}, {"member": "3 atoms", "note": "Its flat form's atoms differ in height by 0.9 Å, so that form isn't a level layer.", "r²SCAN+rVV10": 2.64, "PBEsol": 2.73, "rev-vdW-DF2": 2.53}, {"member": "4 atoms", "note": "Its own record lists doubts.", "r²SCAN+rVV10": 2.32, "PBEsol": 2.4, "rev-vdW-DF2": 2.23}, {"member": "5 atoms", "note": "Its flat form's atoms differ in height by 1.2 Å, so that form isn't a level layer. Its own record lists doubts.", "r²SCAN+rVV10": 2.07, "PBEsol": 2.2, "rev-vdW-DF2": 2.06}, {"member": "6 atoms", "note": "Its flat form's atoms differ in height by 1.2 Å, so that form isn't a level layer. Its own record lists doubts.", "r²SCAN+rVV10": 1.97, "PBEsol": 2.07, "rev-vdW-DF2": 1.93}], "agreement": {"margin": 0.04, "all methods": {"on_each_member's_sign": {"agree": 5, "disagree": 0}, "on_each_pair's_order": {"agree": 10, "disagree": 0}}, "PBEsol against r²SCAN+rVV10": {"on_each_member's_sign": {"agree": 5, "disagree": 0}, "on_each_pair's_order": {"agree": 10, "disagree": 0}, "mean_difference": 0.112, "mean_absolute_difference_as_percent_of_the_mean_size": 4.7, "mean_absolute_difference_in_changes_between_members_as_percent_of_their_mean_size": 8.0}, "rev-vdW-DF2 against r²SCAN+rVV10": {"on_each_member's_sign": {"agree": 5, "disagree": 0}, "on_each_pair's_order": {"agree": 10, "disagree": 0}, "mean_difference": -0.062, "mean_absolute_difference_as_percent_of_the_mean_size": 2.6, "mean_absolute_difference_in_changes_between_members_as_percent_of_their_mean_size": 10.0}}}]}